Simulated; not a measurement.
{"series": "Competing phases: perovskite CaTiO₃ with 1 K for Ca and 1 M for Ti in 8 formula units, with its cations in a quasi-random order, stress-free", "what_changes": "M", "about": "These values are gathered from the members' own records, and the series may have further members that aren't given here. A pair of members is compared in the methods that have both. The methods disagree on it if two put it in opposite orders, each by more than any stated margin, and it's otherwise too close to tell if one is within that margin. Signs are counted likewise. A percentage is null where the mean size is within the margin. Agreement between methods doesn't show that they're right.", "quantities": [{"quantity": "its energy over the compounds into which it could split, in meV per formula unit", "methods_and_checks": ["DFT in VASP at 0 K, in small ordered cells, from structures that the learned potential PET-MAD proposed. Each functional has its own relaxations, but for HSE06, which is on the r²SCAN+rVV10 structures. For such cells it has no check against measurements. A doped cell is one arrangement in one shape of cell, either of which can decide the sign of a change."], "members": [{"member": "Nb", "r²SCAN+rVV10": 85.5, "PBEsol": 81.5, "LDA": 84.6, "HSE06": 81.9}, {"member": "Ta", "r²SCAN+rVV10": 84.7, "PBEsol": 82.5, "LDA": 88.4, "HSE06": 79.5}], "agreement": {"margin": 1.5, "all methods": {"on_each_member's_sign": {"agree": 2, "disagree": 0}, "on_each_pair's_order": {"agree": 0, "disagree": 1}}, "PBEsol against r²SCAN+rVV10": {"on_each_member's_sign": {"agree": 2, "disagree": 0}, "on_each_pair's_order": {"agree": 0, "disagree": 0, "too_close_to_tell": 1}, "mean_difference": -3.1, "mean_absolute_difference_as_percent_of_the_mean_size": 3.6, "mean_absolute_difference_in_changes_between_members_as_percent_of_their_mean_size": null}, "LDA against r²SCAN+rVV10": {"on_each_member's_sign": {"agree": 2, "disagree": 0}, "on_each_pair's_order": {"agree": 0, "disagree": 0, "too_close_to_tell": 1}, "mean_difference": 1.4, "mean_absolute_difference_as_percent_of_the_mean_size": 2.7, "mean_absolute_difference_in_changes_between_members_as_percent_of_their_mean_size": null}, "HSE06 against r²SCAN+rVV10": {"on_each_member's_sign": {"agree": 2, "disagree": 0}, "on_each_pair's_order": {"agree": 0, "disagree": 0, "too_close_to_tell": 1}, "mean_difference": -4.4, "mean_absolute_difference_as_percent_of_the_mean_size": 5.2, "mean_absolute_difference_in_changes_between_members_as_percent_of_their_mean_size": null}}}]}